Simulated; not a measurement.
{"material": "P6₃/mmc La(0001) on Pnma Ca₃SiO(110)", "family": "metals on semiconductors and insulators", "design": {"substrate": "Ca3SiO", "film": "La", "fit": 1}, "method": "One abrupt interface between two stoichiometric slabs in vacuum, at 0 K, with the film strained to the substrate. Indices are on the axes of each space group's standard setting. Each crystal was relaxed beforehand in r²SCAN+rVV10 in VASP. The learned potential PET-MAD ranked its faces and endings, and with D3 chose the arrangement, and but for magnetic metals and some other magnets set the film's thinning and inner displacements and each slab's far face, which DFT holds as they are. r²SCAN+rVV10 in our DFT code (PAW, 480 eV, dipole correction) relaxed up to 6 Å on each side of the interface, and the same atoms of each slab alone, for up to three pairs of endings. The values are those of the pair with the highest work of separation less the cost of its two cuts, which is the potential's less what the bare slabs gain in DFT. Band edges are those of the unstrained bulk crystals in HSE06, plus any spin–orbit shift from r²SCAN in VASP, lined up by the atoms' potentials in each slab's middle, and followed to the interface along any field there.", "check_against_measurements": {"summary": "The barriers were compared with published measurements on 249 pairs, whatever face was measured and with a pair's two barriers related by its measured gap, and were 0.45 eV off for electrons and 0.53 for holes (root mean square), with the largest misses on wide gaps. Their differences between two substrates under one metal beat predicting none, though for electrons only narrowly without the gaps of over 5 eV, but those between two metals on one substrate didn't: they were 0.44 eV off against 0.38, though 70% of those measured at 0.2 eV or more had the right sign. The works were compared with those of 62 pairs, mostly from liquid drops on ceramics or glass and then raised by 28% (the median by which the solid metals' calculated surface energies exceed their liquids' measured surface tensions), and were 0.76 J/m² too high on average, most of all on nitrides, SiC and diamond, and their differences were worse than predicting none (1.04 against 0.54 J/m²). The dipole is unchecked. Where two metals' barriers were calculated to differ by 0.65 eV or more, the measured difference was typically a third of that, so a ranking of metals is the calculation's, and may not hold in real contacts. The 25 electron barriers that were calculated at 0.6 eV or less, with 1.5 eV or more for holes, were 0.5 eV too low on average. About a fifth of the library was added after this comparison: most of its magnets, ordered alloys and semimetals, every crystal of over 24 atoms, and those with Pr, Nd or a noble gas. Eleven electron barriers with those metals, seven of them Cr's, were then 0.77 eV off, or 0.43 without Cr on BN, which was 2.2 eV too low. Three more were stopped unfinished.", "properties": {"electron barrier": {"bar": "missed, with an error in a change of substrate of 0.63 eV, against a bar of 0.40 and 1.31 for predicting no change", "least_change_taken_as_resolved": "0.65 eV"}, "hole barrier": {"bar": "missed, with an error in a change of substrate of 0.80 eV, against a bar of 0.40 and 1.71 for predicting no change", "least_change_taken_as_resolved": "0.8 eV"}}, "failed": {"a barrier's change between two metals on one substrate": "an error of 0.44 eV, against a bar of 0.40 and 0.38 for predicting no change", "work of separation": "an error in a change of 1.04 J/m², against a bar of 0.45 and 0.54 for predicting no change"}}, "known_limit": "Against measurements of liquid metals on crystals with a gap, this method's works of separation did worse than predicting no change. They are those of ideal, clean faces, and can be many times the measured ones, above all on diamond, SiC and nitrides.", "warnings": ["Nothing tests how far the two crystals would react in time, or whether this interface could be grown. Other faces, endings or oxygen contents can give very different values."], "caution": "Some of these results are doubtful; see the notes after them.", "substrate": {"formula": "Ca3SiO", "space_group": "Pnma", "lattice_lengths_A": [6.632, 9.374, 6.652], "face": "(110)", "cells_in_the_ending": 1, "outer_planes_before_relaxing": "Ca₃Si, O₂ at 1.4 Å, Ca₆Si₂ at 2.7 Å (the cut goes through a plane of Ca₆Si₂, and leaves it partly filled, with Ca₃Si)", "on_the_relaxed_bare_face": "each element's outermost atom lies at a depth of 0.0 Å for Ca, 0.1 Å for Si and 1.3 Å for O", "hse06_gap_eV": 0.55, "r2scan_rvv10_gap_without_spin_orbit_coupling_eV": 0.27, "spin_orbit_coupling_included": false, "bare_ionisation_energy_eV": 2.67, "bare_electron_affinity_eV": 2.12}, "film": {"formula": "La", "space_group": "P6_3/mmc", "lattice_lengths_A": [3.75, 3.75, 11.956], "face": "(0001)", "cells_in_the_ending": 1, "outer_planes_before_relaxing": "La, La at 3.0 Å", "note": "The lattice lengths are the unstrained crystal's, and the bare levels the strained film's.", "bare_work_function_eV": 3.33}, "fit": "6 cells of La(0001) on 1 of Ca₃SiO(110), with [1-100] along [001], in 76.4 Å² and 114 atoms; the film is strained by +2.4% and +2.1% in the plane and −2.2% along its normal", "values": {"electron_barrier_eV": 0.3, "hole_barrier_eV": 0.25, "work_of_separation_J_per_m2": 1.25, "shortest_distance_across_A": 2.69, "interface_dipole_eV": 0.91}, "standard_errors": {}, "definitions": {"electron_barrier_eV": "The substrate's conduction edge less the Fermi level.", "hole_barrier_eV": "The Fermi level less the substrate's valence edge.", "work_of_separation_J_per_m2": "The energy to part the interface into two relaxed slabs, with the film still strained.", "shortest_distance_across_A": "The shortest distance between an atom of the substrate and one of the film.", "interface_dipole_eV": "How far joining raises the film's levels against the substrate's, from where a common vacuum level puts them."}, "search": ["the learned potential PET-MAD, with D3's dispersion, relaxed 48 placings of 3 pairs of endings, and has a work of separation of 1.42 J/m² for this one", "Ca₃SiO ends, before relaxing and in one cell of its face, in Ca₃Si, O₂ at 1.4 Å, Ca₆Si₂ at 2.7 Å (the cut goes through a plane of Ca₆Si₂, and leaves it partly filled, with Ca₃Si)", "La ends, before relaxing and in one cell of its face, in La, La at 3.0 Å"], "other_endings": ["in the same DFT with Ca₃SiO ending in Ca₃Si, O₂ at 1.5 Å, Ca₆Si₂ at 2.8 Å (the cut goes through a plane of Ca₆Si₂, and leaves it partly filled, with Ca₃Si), which ranks 0.16 J/m² behind: electron barrier 0.47 eV, hole barrier 0.08 eV, dipole +0.86 eV and work of separation 1.06 J/m², with a bare ionisation energy of 2.56 eV for Ca₃SiO and La–O nearest across (its joined cell's furthest atom, of La, moved 1.30 Å; less sure, for charge in r²SCAN's own bands, a rearranged joined cell, a slab that may have changed form and an unsettled relaxation)", "in the same DFT with Ca₃SiO ending in Ca₃Si, O₂ at 1.4 Å, Ca₆Si₂ at 2.8 Å (the cut goes through a plane of Ca₆Si₂, and leaves it partly filled, with Ca₃Si), which ranks 0.19 J/m² behind: electron barrier 0.67 eV, hole barrier −0.12 eV, dipole +0.65 eV and work of separation 1.01 J/m², with a bare ionisation energy of 2.56 eV for Ca₃SiO and La–Si nearest across (its joined cell's furthest atom, of La, moved 0.83 Å; less sure, for charge in r²SCAN's own bands and a negative barrier)"], "bonding": "shortest distance across 2.69 Å (La–O, the film's atom first); contacts within 1.17 times their covalent radii and 0.7 Å of both atoms' shortest: La–O 3.9 per nm² at 2.69–2.86 Å, La–Si 5.2 per nm² at 3.04–3.34 Å, La–Ca 13.1 per nm² at 3.38–4.14 Å", "structure": {"cell_A": [[6.652, 0.0, 0.0], [0.0, 11.483, 0.0], [0.0, 0.0, 48.0]], "symbols": "Si Ca Ca Ca O O Ca Ca Si Ca Ca Si Ca Ca O O Ca Ca Si Ca Ca Si Ca Ca O O Ca Ca Si Ca Ca Si Ca Ca O O Ca Ca Si Ca Ca Si Ca Ca O O Ca Ca Si Ca Ca Si Ca Ca O O Ca Ca Si Ca Ca Si Ca Ca O O Ca Ca Si Ca Ca Si Ca Ca O O Ca Ca Si Ca Ca Si Ca Ca O O Ca Ca Ca Si La La La La La La La La La La La La La La La La La La La La La La La La", "substrate_atoms": 90, "positions_from_the_learned_potential_A": [[3.31, 1.91, 6.99], [6.3, 1.98, 7.07], [2.18, 4.58, 6.92], [4.34, 10.7, 7.23], [6.35, 0.02, 8.24], [3.3, 5.64, 8.39], [1.76, 0.98, 9.31], [4.99, 6.73, 9.24], [0.12, 3.86, 9.57], [0.25, 9.64, 9.5], [3.72, 3.72, 9.49], [3.33, 9.51, 9.74], [1.81, 6.5, 9.78], [5.06, 0.79, 9.92], [3.33, 1.88, 10.97], [0.02, 7.65, 10.83], [1.63, 2.98, 12.1], [5.0, 8.7, 12.16], [3.36, 5.72, 12.34], [3.06, 11.47, 12.3], [6.41, 5.73, 12.22], [0.01, 11.46, 12.34], [1.68, 8.48, 12.33], [4.95, 2.76, 12.39], [0.0, 3.82, 13.62], [3.33, 9.56, 13.62], [1.71, 4.88, 14.85], [4.95, 10.67, 14.92], [0.0, 7.64, 14.96], [0.22, 1.9, 14.97], [3.54, 7.65, 14.98], [3.33, 1.92, 14.99], [1.62, 10.37, 15.03], [5.03, 4.68, 15.1], [3.33, 5.73, 16.33], [0.0, 11.48, 16.33], [1.62, 6.79, 17.56], [5.03, 1.1, 17.63], [3.32, 9.55, 17.67], [3.11, 3.82, 17.68], [6.43, 9.56, 17.69], [6.65, 3.83, 17.7], [1.71, 0.8, 17.74], [4.95, 6.59, 17.81], [0.0, 7.65, 19.04], [3.33, 1.91, 19.04], [1.71, 8.71, 20.26], [4.95, 3.02, 20.34], [0.0, 11.47, 20.38], [0.22, 5.73, 20.39], [3.54, 11.48, 20.39], [3.33, 5.75, 20.4], [1.62, 2.71, 20.44], [5.03, 8.51, 20.52], [3.33, 9.56, 21.74], [0.0, 3.82, 21.74], [1.62, 10.62, 22.97], [5.03, 4.93, 23.04], [3.32, 1.9, 23.08], [3.11, 7.65, 23.1], [6.43, 1.91, 23.1], [6.65, 7.66, 23.11], [1.71, 4.63, 23.15], [4.95, 10.42, 23.22], [0.0, 11.48, 24.45], [3.33, 5.74, 24.45], [1.76, 0.97, 25.63], [5.04, 6.77, 25.7], [6.62, 3.85, 25.72], [0.23, 9.55, 25.83], [3.55, 3.8, 25.72], [3.32, 9.58, 25.76], [1.68, 6.6, 25.96], [5.06, 0.86, 25.94], [3.31, 1.93, 27.11], [6.62, 7.65, 27.22], [1.52, 2.99, 28.12], [4.79, 8.7, 28.25], [3.32, 5.8, 28.43], [3.1, 0.02, 28.56], [6.36, 5.79, 28.66], [6.65, 11.43, 28.37], [1.53, 8.57, 28.87], [4.83, 2.95, 28.61], [0.05, 3.77, 29.76], [3.4, 9.56, 29.92], [1.98, 4.64, 30.81], [5.26, 10.45, 30.95], [0.27, 1.72, 30.72], [3.34, 1.88, 31.02], [0.71, 4.82, 41.08], [5.15, 4.83, 38.36], [6.12, 6.64, 35.33], [5.3, 4.39, 32.07], [0.71, 8.65, 41.08], [5.15, 8.66, 38.36], [6.34, 10.37, 34.95], [3.82, 7.44, 31.48], [4.03, 6.73, 41.08], [1.82, 6.74, 38.36], [3.15, 8.82, 34.86], [0.6, 7.55, 32.64], [0.71, 0.99, 41.08], [5.15, 1.0, 38.36], [5.87, 3.11, 35.7], [4.79, 1.16, 33.58], [4.03, 10.56, 41.08], [1.82, 10.57, 38.36], [2.54, 0.8, 35.74], [2.05, 10.54, 31.98], [4.03, 2.91, 41.08], [1.82, 2.91, 38.36], [2.87, 5.26, 35.02], [1.59, 2.81, 33.71]], "relaxed_positions_A": [[3.31, 1.91, 6.99], [6.3, 1.98, 7.07], [2.18, 4.58, 6.92], [4.34, 10.7, 7.23], [6.35, 0.02, 8.24], [3.3, 5.64, 8.39], [1.76, 0.98, 9.31], [4.99, 6.73, 9.24], [0.12, 3.86, 9.57], [0.25, 9.64, 9.5], [3.72, 3.72, 9.49], [3.33, 9.51, 9.74], [1.81, 6.5, 9.78], [5.06, 0.79, 9.92], [3.33, 1.88, 10.97], [0.02, 7.65, 10.83], [1.63, 2.98, 12.1], [5.0, 8.7, 12.16], [3.36, 5.72, 12.34], [3.06, 11.47, 12.3], [6.41, 5.73, 12.22], [0.01, 11.46, 12.34], [1.68, 8.48, 12.33], [4.95, 2.76, 12.39], [0.0, 3.82, 13.62], [3.33, 9.56, 13.62], [1.71, 4.88, 14.85], [4.95, 10.67, 14.92], [0.0, 7.64, 14.96], [0.22, 1.9, 14.97], [3.54, 7.65, 14.98], [3.33, 1.92, 14.99], [1.62, 10.37, 15.03], [5.03, 4.68, 15.1], [3.33, 5.73, 16.33], [0.0, 11.48, 16.33], [1.62, 6.79, 17.56], [5.03, 1.1, 17.63], [3.32, 9.55, 17.67], [3.11, 3.82, 17.68], [6.43, 9.56, 17.69], [6.65, 3.83, 17.7], [1.71, 0.8, 17.74], [4.95, 6.59, 17.81], [0.0, 7.65, 19.04], [3.33, 1.91, 19.04], [1.71, 8.71, 20.26], [4.95, 3.02, 20.34], [0.0, 11.47, 20.38], [0.22, 5.73, 20.39], [3.54, 11.48, 20.39], [3.33, 5.75, 20.4], [1.62, 2.71, 20.44], [5.03, 8.51, 20.52], [3.33, 9.56, 21.74], [0.0, 3.82, 21.74], [1.62, 10.62, 22.97], [5.03, 4.93, 23.04], [3.32, 1.9, 23.08], [3.11, 7.65, 23.1], [6.43, 1.91, 23.1], [6.65, 7.66, 23.11], [1.71, 4.63, 23.15], [4.95, 10.42, 23.22], [0.0, 11.48, 24.45], [3.33, 5.74, 24.45], [1.76, 0.97, 25.64], [5.04, 6.76, 25.7], [6.62, 3.85, 25.73], [0.23, 9.54, 25.83], [3.54, 3.79, 25.7], [3.32, 9.58, 25.79], [1.7, 6.61, 25.97], [5.06, 0.86, 25.95], [3.31, 1.93, 27.12], [6.63, 7.66, 27.24], [1.5, 3.02, 28.11], [4.79, 8.7, 28.26], [3.32, 5.8, 28.48], [3.1, 0.04, 28.6], [6.38, 5.8, 28.66], [6.64, 11.44, 28.4], [1.55, 8.58, 28.89], [4.81, 2.97, 28.61], [0.04, 3.79, 29.75], [3.42, 9.57, 29.94], [1.94, 4.63, 30.86], [5.24, 10.48, 30.95], [0.26, 1.75, 30.73], [3.36, 1.86, 31.09], [0.51, 4.73, 41.32], [4.95, 4.74, 38.6], [6.14, 6.55, 35.67], [5.23, 4.42, 32.13], [0.51, 8.56, 41.32], [4.95, 8.57, 38.6], [6.3, 10.39, 35.12], [3.82, 7.47, 31.57], [3.83, 6.65, 41.32], [1.63, 6.66, 38.6], [3.14, 8.73, 35.19], [0.69, 7.52, 32.8], [0.51, 0.91, 41.32], [4.95, 0.91, 38.6], [6.07, 3.0, 35.81], [4.79, 1.16, 33.68], [3.83, 10.48, 41.32], [1.63, 10.48, 38.6], [2.71, 0.73, 35.94], [2.0, 10.54, 32.07], [3.83, 2.82, 41.32], [1.63, 2.83, 38.6], [2.92, 5.01, 35.34], [1.59, 2.72, 33.69]], "largest_force_eV_per_A": 0.065}, "notes_on_the_results": {"warnings": ["The slab of Ca₃SiO carries a field, by which its levels are put 0.23 eV lower at the interface than in its middle. The values are less sure for that.", "Ca₃SiO's bare levels, and so the dipole, are those of its partly filled plane, and may be far from a real surface's. So may the line-up, where the crystals hardly bond.", "The joined cell has rearranged, moving an atom of La in La by 1.9 Å, and another search could end elsewhere.", "In the joined cell, through much of the slab of La, some distances between neighbours have changed by about 0.6 Å beyond any strain, so it may no longer have the structure that is named."]}, "run_times": ["structure search with the learned potential PET-MAD and D3 (114 atoms): 430 s on 16 vCPUs (AMD EPYC).", "r²SCAN+rVV10 potentials and edges of a bulk crystal in our DFT code (20 atoms): 6 s on 16 vCPUs (AMD EPYC).", "HSE06 band edges of a bulk crystal in our DFT code (20 atoms): 9 s on 60 vCPUs (AMD EPYC).", "r²SCAN+rVV10 relaxation of a slab in our DFT code (114 atoms): 5,072 s on 16 vCPUs (Intel Xeon).", "r²SCAN+rVV10 relaxation of a slab in our DFT code, 5 runs (24 to 114 atoms): 122 to 5,315 s each on 16 vCPUs (Intel Xeon).", "r²SCAN+rVV10 single point of a slab in our DFT code, 3 runs (24 to 114 atoms): 83 to 6,868 s each on 16 vCPUs (Intel Xeon).", "r²SCAN+rVV10 relaxation of a slab in our DFT code, 4 runs (90 to 114 atoms): 121 to 1,806 s each on 16 vCPUs (AMD EPYC, Intel Xeon).", "r²SCAN+rVV10 single point of a slab in our DFT code, 3 runs (90 atoms): 161 to 340 s each on 16 vCPUs (AMD EPYC, Intel Xeon).", "r²SCAN+rVV10 single point of a slab in our DFT code (114 atoms): 297 s on 60 vCPUs (AMD EPYC)."]}